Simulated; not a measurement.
{"material": "amorphous Si₆₄Sr₂₉Ti₇ oxynitride with 30% N", "family": "silicate, aluminate and oxynitride glasses", "design": {"Al": 0, "Mg": 0, "Sr": 29, "La": 0, "Y": 0, "Sc": 0, "Ta": 0, "Ti": 7, "nitrogen": 30}, "nominal_atomic_percent": {"Si": 25.73, "Sr": 11.66, "Ti": 2.81, "O": 41.85, "N": 17.94}, "method": "One small cell of this glass, which a learned potential quenched from the melt. r²SCAN in the DFT code relaxed the atoms without spin, in a cell whose volume the potential had set, and HSE06 was run on the result. A gap lies between a cell's highest filled and lowest empty levels at Γ, so tail and defect states count. The formation energy is from the elements' crystals and O₂ and N₂ molecules, with no correction. The quench is many orders of magnitude faster than any real melt's, and the glass has no hydrogen or pores, so a deposited film may be denser or lighter. This composition may crystallise, unmix or lose nitrogen when it is really melted.", "check_against_measurements": "None of these values has been checked against measurements.", "atoms_in_the_cell": {"N": 14, "O": 32, "Si": 20, "Sr": 9, "Ti": 2}, "shows_crystalline_order": false, "formation_energy_ev_per_atom": -2.44, "r2scan_gap_ev": 1.828, "hse06_gap_ev": 2.898, "relaxation": {"converged": true, "steps": 7, "energy_change_ev": -0.168, "largest_force_left_ev_per_angstrom": 0.053}, "structure_from_the_learned_potential": {"cubic_cell_side_angstrom": 10.296, "positions_angstrom": {"N": [[5.77, 4.008, 3.768], [8.767, 5.714, 0.192], [9.392, 3.026, 0.852], [7.107, 1.445, 1.612], [0.441, 5.348, 8.332], [5.868, 1.187, 4.1], [2.62, 7.365, 4.77], [9.434, 8.138, 4.733], [1.372, 9.147, 3.36], [0.855, 5.352, 0.913], [8.278, 3.041, 4.663], [7.594, 5.829, 4.787], [5.882, 6.635, 2.719], [10.153, 5.144, 5.565]], "O": [[6.463, 8.548, 8.01], [4.344, 2.057, 8.244], [4.007, 9.605, 3.949], [8.913, 0.525, 5.32], [8.667, 6.792, 7.104], [9.626, 1.311, 2.848], [5.338, 7.6, 0.199], [2.847, 3.757, 1.776], [9.517, 4.842, 2.976], [4.354, 9.765, 8.779], [0.415, 7.743, 9.881], [2.109, 0.418, 9.31], [5.946, 2.765, 6.261], [1.299, 0.039, 6.18], [3.253, 1.554, 5.128], [3.533, 7.917, 2.041], [4.922, 10.099, 6.306], [0.683, 2.216, 4.757], [0.818, 7.598, 6.86], [1.733, 3.213, 9.686], [2.862, 5.343, 6.639], [7.805, 9.679, 3.224], [5.022, 6.184, 5.325], [4.136, 1.297, 0.454], [3.093, 5.228, 9.605], [9.338, 0.292, 0.448], [6.276, 3.961, 8.684], [5.711, 9.418, 1.963], [4.022, 7.709, 7.226], [7.074, 1.538, 8.362], [1.725, 2.701, 7.036], [7.184, 8.551, 5.544]], "Si": [[5.225, 7.804, 1.802], [0.023, 6.157, 9.87], [5.91, 2.574, 7.895], [3.659, 0.922, 9.259], [6.529, 0.34, 2.726], [2.197, 4.409, 0.446], [1.776, 1.574, 5.846], [6.463, 2.805, 4.688], [8.78, 1.557, 1.388], [4.51, 0.497, 4.907], [8.309, 9.429, 4.731], [9.416, 1.803, 4.388], [5.99, 5.66, 4.05], [10.26, 6.182, 6.887], [9.549, 4.626, 1.315], [5.052, 9.01, 7.468], [2.93, 8.48, 3.468], [8.163, 7.203, 5.572], [8.873, 4.707, 4.534], [3.627, 6.666, 5.974]], "Sr": [[1.846, 4.734, 4.063], [5.335, 3.332, 1.365], [3.007, 7.741, 9.744], [9.704, 8.401, 1.965], [0.147, 9.699, 8.421], [8.849, 3.319, 8.763], [1.636, 1.41, 1.28], [6.737, 6.345, 8.994], [6.613, 10.072, 9.95]], "Ti": [[0.996, 8.643, 5.15], [2.069, 4.27, 8.052]]}}, "structure_relaxed_by_dft": {"cubic_cell_side_angstrom": 10.296, "positions_angstrom": {"N": [[5.752, 4.013, 3.77], [8.758, 5.674, 0.142], [9.385, 2.995, 0.798], [7.116, 1.436, 1.612], [0.448, 5.327, 8.323], [5.871, 1.197, 4.103], [2.647, 7.367, 4.766], [9.451, 8.137, 4.755], [1.373, 9.138, 3.352], [0.848, 5.334, 0.895], [8.271, 3.05, 4.679], [7.608, 5.82, 4.782], [5.868, 6.637, 2.727], [10.2, 5.174, 5.499]], "O": [[6.477, 8.57, 8.03], [4.298, 2.071, 8.231], [3.985, 9.623, 3.957], [8.894, 0.52, 5.321], [8.705, 6.767, 7.101], [9.619, 1.339, 2.857], [5.356, 7.644, 0.214], [2.834, 3.743, 1.777], [9.482, 4.824, 2.941], [4.364, 9.789, 8.773], [0.403, 7.717, 9.873], [2.086, 0.43, 9.293], [5.959, 2.777, 6.268], [1.316, 0.026, 6.213], [3.245, 1.557, 5.14], [3.53, 7.942, 2.031], [4.934, 10.131, 6.305], [0.673, 2.178, 4.783], [0.849, 7.578, 6.836], [1.77, 3.23, 9.664], [2.892, 5.389, 6.705], [7.827, 9.681, 3.227], [5.028, 6.177, 5.342], [4.107, 1.291, 0.438], [3.09, 5.249, 9.626], [9.363, 0.246, 0.495], [6.217, 3.977, 8.672], [5.705, 9.433, 1.998], [4.055, 7.742, 7.226], [7.009, 1.555, 8.401], [1.721, 2.698, 7.032], [7.192, 8.518, 5.536]], "Si": [[5.228, 7.813, 1.82], [0.018, 6.13, 9.863], [5.863, 2.584, 7.896], [3.636, 0.928, 9.243], [6.54, 0.343, 2.736], [2.205, 4.408, 0.451], [1.772, 1.561, 5.864], [6.449, 2.82, 4.698], [8.788, 1.541, 1.391], [4.508, 0.511, 4.907], [8.309, 9.414, 4.739], [9.405, 1.807, 4.4], [5.997, 5.665, 4.057], [0.003, 6.162, 6.86], [9.546, 4.593, 1.288], [5.077, 9.04, 7.472], [2.93, 8.484, 3.464], [8.195, 7.184, 5.571], [8.89, 4.708, 4.515], [3.651, 6.683, 5.999]], "Sr": [[1.951, 4.749, 4.03], [5.341, 3.333, 1.363], [3.03, 7.749, 9.739], [9.697, 8.354, 1.971], [0.135, 9.664, 8.428], [8.716, 3.37, 8.721], [1.66, 1.392, 1.277], [6.681, 6.34, 8.971], [6.558, 10.085, 9.987]], "Ti": [[1.007, 8.637, 5.15], [2.086, 4.252, 8.069]]}}, "run_times": ["a learned potential's quench at 7 K/ps in LAMMPS, 4 melts to a run, 4 runs (400 to 403 atoms): 4,733 to 5,326 s each on 4 vCPUs (AMD EPYC).", "a learned potential's quench of 6 small cells in LAMMPS (77 atoms): 280 s on 4 vCPUs (AMD EPYC).", "r²SCAN relaxation, 6 runs (77 to 80 atoms): 35 to 55 s each on 16 vCPUs (AMD EPYC).", "r²SCAN single point, 6 runs (77 to 80 atoms): 7 to 14 s each on 16 vCPUs (AMD EPYC).", "HSE06 single point, 6 runs (77 to 80 atoms): 15 to 23 s each on 16 vCPUs (AMD EPYC, Intel Xeon)."]}